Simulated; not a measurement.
{"property": "energy of slip along a plane", "host": "BP", "host_structure": "zinc-blende", "slip": "slip by 1/2[1 -1 0] on (1 1 1), in the glide set", "series": ["The slip by 1/2[1 -1 0] on (1 1 1), in the glide set in zinc-blende crystals", "Slip in zinc-blende BP"], "definition": "It's the generalised stacking-fault energy: the excess over the perfect crystal, for each unit of area, as the crystal above a plane slips on that below. Its highest value is the unstable fault energy, and isn't a dislocation's Peierls barrier. On the straight path the atoms and the cell relax only along the normal. Its second half mirrors its first. On the free path they also relax sideways, at right angles to the vector. No atom relaxes along the vector, and the plane keeps its smallest cell, so a lower route may exist.", "method": "r²SCAN, with plane waves and PAW, in a leaning periodic cell of 16 atoms with no vacuum, and one slip plane in its 21 Å. The learned potential PET-MAD mapped 121 shifts, up to 1.1 Å to either side of the straight path. Its lowest route gave the free path's starts. The plane waves faded out smoothly about a cutoff of 300 eV, with Gaussian smearing of 0.05 eV, and energies are taken to zero width. It was relaxed on 8×8×1 k-points, and its energy is on 14×14×1. The DFT code's search for lower electronic states ran on each final structure, and included magnetic ones. HSE06, PBEsol and LDA repeated the highest points as single points on r²SCAN's structures, at 300, 300 and 300 eV. The structures were scaled by 0.996 for PBEsol and 0.990 for LDA, which brings the pure host to that functional's own volume. HSE06 took the coarser mesh, and its energies add r²SCAN's change from that to the finer one. There is no spin–orbit coupling, and no vibration or temperature. Neighbours are listed out to 2.40 Å, or to 1.22 times the nearest one's distance if that is more.", "known_errors": "The energy of slip hasn't been checked against measurements. Cells half as long again moved six curves' tops by 0.3% on average. A search on a wider grid, with about four times the points, found no lower unbroken path for any of 20 curves drawn at random.", "geometry_r2SCAN": {"vector_in_the_printed_cells_ang": [1.604, -2.778, 0.0], "its_length_ang": 3.208, "gap_between_the_atomic_planes_ang": 0.655}, "straight_path": {"highest_energy_mJ_per_m2": {"r2SCAN": 7363, "HSE06": 7801, "PBEsol": 7091, "LDA": 7288}, "agreement": "The methods agree on the sign. They span 710, or 10% of their mean size.", "its_share_of_the_vector": 0.5, "steepest_slope_r2SCAN_GPa": 87.92, "curve_r2SCAN": {"share_of_the_vector": [0.083, 0.167, 0.25, 0.333, 0.417, 0.5], "energy_mJ_per_m2": [1045, 3301, 5208, 6436, 7149, 7363], "restoring_stress_GPa": [73.57, 83.65, 57.19, 36.84, 16.9, 0.0], "expansion_along_the_normal_ang": [0.05, 0.19, 0.37, 0.51, 0.62, 0.65], "gap_on_the_mesh_eV": [0.24, 0.0, 0.0, 0.0, 0.0, 0.0], "largest_moment_muB": [0.0, 0.0, 0.0, 0.0, 0.0, 0.13], "shortest_distance_across_the_plane_ang": ["P–B 1.78", "P–B 1.69", "P–B 1.67", "P–B 1.67", "P–B 1.68", "P–B 1.69"]}, "at_the_highest_point_r2SCAN": {"on_the_coarser_mesh_mJ_per_m2": 7360, "nearest_inequivalent_atoms": [{"element": "P", "height_ang": -3.3, "neighbours_ang": "4 B at 1.965", "moment_muB": 0.02}, {"element": "B", "height_ang": -2.64, "neighbours_ang": "1 P at 1.937, 3 P at 1.964", "moment_muB": 0.01}, {"element": "P", "height_ang": -0.71, "neighbours_ang": "1 B at 1.689, 1 B at 1.937", "moment_muB": 0.09}, {"element": "B", "height_ang": 0.71, "neighbours_ang": "1 P at 1.689, 1 P at 1.866", "moment_muB": 0.13}, {"element": "P", "height_ang": 2.57, "neighbours_ang": "1 B at 1.866, 3 B at 1.968", "moment_muB": 0.05}, {"element": "B", "height_ang": 3.24, "neighbours_ang": "4 P at 1.968", "moment_muB": 0.03}], "cell_ang": [[3.208, 0.0, 0.0], [1.604, 2.778, 0.0], [0.802, 0.463, 21.603]], "atoms_ang": ["B 1.604 0.926 0.418", "P 1.604 0.926 2.383", "B 3.208 1.852 3.038", "P 3.208 1.852 5.003", "B 4.812 2.778 5.658", "P 4.812 2.778 7.626", "B 1.604 0.926 8.280", "P 1.604 0.926 10.216", "B 0.802 0.463 11.629", "P 0.802 0.463 13.495", "B 2.406 1.389 14.161", "P 2.406 1.389 16.128", "B 4.010 2.315 16.782", "P 4.010 2.315 18.747", "B 0.802 0.463 19.401", "P 0.802 0.463 21.366"]}}, "free_path": {"highest_energy_mJ_per_m2": {"r2SCAN": 2890, "HSE06": 3059, "PBEsol": 2761, "LDA": 2837}, "agreement": "The methods agree on the sign. They span 298, or 10% of their mean size.", "its_share_of_the_vector": 0.25, "curve_r2SCAN": {"share_of_the_vector": [0.083, 0.167, 0.25, 0.333, 0.417, 0.5, 0.583, 0.667, 0.75, 0.833, 0.917], "energy_mJ_per_m2": [951, 2376, 2890, 2394, 1010, 75.3, 1010, 2394, 2890, 2376, 951], "restoring_stress_GPa": [60.64, 39.5, -0.23, -38.51, -59.51, 0.0, 59.52, 38.51, 0.27, -39.43, -60.72], "expansion_along_the_normal_ang": [0.04, 0.13, 0.17, 0.15, 0.09, 0.06, 0.09, 0.15, 0.17, 0.13, 0.04], "move_to_the_side_ang": [-0.07, -0.26, -0.48, -0.69, -0.86, -0.93, -0.86, -0.69, -0.48, -0.26, -0.07], "gap_on_the_mesh_eV": [0.16, 0.0, 0.0, 0.0, 0.16, 1.62, 0.16, 0.0, 0.0, 0.0, 0.16], "shortest_distance_across_the_plane_ang": ["P–B 1.82", "P–B 1.80", "P–B 1.83", "P–B 1.81", "P–B 1.82", "P–B 1.97", "P–B 1.82", "P–B 1.81", "P–B 1.84", "P–B 1.80", "P–B 1.82"]}, "at_the_highest_point_r2SCAN": {"on_the_coarser_mesh_mJ_per_m2": 2894, "nearest_inequivalent_atoms": [{"element": "P", "height_ang": -3.04, "neighbours_ang": "4 B at 1.964", "bader_charge_e": -0.65}, {"element": "B", "height_ang": -2.39, "neighbours_ang": "1 P at 1.941, 3 P at 1.964", "bader_charge_e": 0.74}, {"element": "P", "height_ang": -0.45, "neighbours_ang": "2 B at 1.836, 1 B at 1.941", "bader_charge_e": -1.1}, {"element": "B", "height_ang": 0.45, "neighbours_ang": "2 P at 1.836, 1 P at 1.921", "bader_charge_e": 1.01}, {"element": "P", "height_ang": 2.37, "neighbours_ang": "1 B at 1.921, 3 B at 1.965", "bader_charge_e": -0.69}, {"element": "B", "height_ang": 3.02, "neighbours_ang": "4 P at 1.965", "bader_charge_e": 0.68}], "cell_ang": [[3.208, 0.0, 0.0], [1.604, 2.778, 0.0], [-0.016, 0.917, 21.123]], "atoms_ang": ["B 1.619 0.935 0.285", "P 1.619 0.935 2.249", "B 3.223 1.861 2.904", "P 3.223 1.861 4.868", "B 1.619 2.787 5.523", "P 1.613 2.783 7.487", "B 1.612 0.931 8.141", "P 1.613 0.931 10.081", "B 3.216 0.931 10.974", "P 3.212 0.928 12.895", "B 1.606 1.853 13.551", "P 1.606 1.853 15.515", "B 3.210 2.779 16.169", "P 3.208 2.778 18.134", "B 3.208 0.926 18.788", "P 3.208 0.926 20.753"]}}, "perfect_crystal_r2SCAN": {"space_group": "F-43m (216)", "unstrained_cell_to_which_the_indices_refer": {"a_ang": 4.536, "b_ang": 4.536, "c_ang": 4.536, "alpha": 90.0, "beta": 90.0, "gamma": 90.0}, "bulk_modulus_at_fixed_shape_and_sites_GPa": 169, "unstrained_gap_eV": 1.41, "atoms": [{"element": "B", "neighbours_ang": "4 P at 1.964", "bader_charge_e": 0.68}, {"element": "P", "neighbours_ang": "4 B at 1.964", "bader_charge_e": -0.68}]}, "run_times": ["r²SCAN relaxation of the perfect crystal, in the DFT code (2 atoms): 7 s on 8 vCPUs (AMD EPYC).", "a search of paths of slip on the learned potential PET-MAD (10 atoms): 34 s on 16 vCPUs (AMD EPYC).", "r²SCAN single points of the perfect crystal, in the DFT code (16 atoms): 14 s on 8 vCPUs (AMD EPYC 9755).", "r²SCAN relaxations and single points along a slip, in the DFT code, 3 runs (16 atoms): 37 to 378 s each on 16 vCPUs (Intel Xeon 6975P-C).", "HSE06 single points on r²SCAN's structures, in the DFT code (16 atoms): 129 s on 16 vCPUs (Intel Xeon 6975P-C).", "PBEsol search for the perfect crystal's volume, in the DFT code (2 atoms): 4 s on 8 vCPUs (AMD EPYC).", "PBEsol single points on r²SCAN's structures, in the DFT code (16 atoms): 157 s on 16 vCPUs (Intel Xeon).", "LDA search for the perfect crystal's volume, in the DFT code (2 atoms): 3 s on 8 vCPUs (AMD EPYC).", "LDA single points on r²SCAN's structures, in the DFT code (16 atoms): 28 s on 16 vCPUs (Intel Xeon 6975P-C)."]}